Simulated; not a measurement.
{"property": "migration barrier, by several methods", "host": "Y2O3", "host_structure": "bixbyite", "defect": "vacancy of Y", "charge": -3, "unpaired_electrons": 0, "definition": "One hop of an atom of Y into the fully charged vacancy, over the shortest distance between two sites of that element (in r²SCAN's perfect crystal, 3.52 Å), counted from the lower of its two ends. It had one elastic band, and no other path or form was sought, so it needn't be the barrier to long-range diffusion. That charge needn't be the stable one.", "in_every_method": "The structures are r²SCAN's, in fixed supercells on the host's r²SCAN lattice, and the other methods' values are at those. A method shares the doubts of those that it builds on. There is no zero-point, thermal or spin–orbit term, and the two functionals have no added dispersion term. The supercells have no spin polarisation. A charged cell has a uniform background, and no correction, which would nearly cancel in a barrier.", "check_against_measurements": "The measured barriers were in cubic halides, LiH, MgO and SrTiO₃, and all but one were under 1 eV, so they say little of other oxides, nitrides or higher charges, whose errors may be several times as large.", "methods": [{"method": "r²SCAN", "program": "dft", "how": "Plane-wave PAW DFT at 520 eV, in 320 sites. The structures were relaxed with Γ alone, and the value is from single points with one mean-value k-point.", "known_error": "It missed 18 measured barriers of vacancies in simple salts and oxides by 0.10 eV on average (at worst 0.34 too low).", "barrier_eV": 3.0, "energies_of_the_band's_images_as_relaxed_eV": [0.0, 0.46, 1.96, 2.64, 3.0, 1.13, 0.26]}, {"method": "HSE06", "program": "dft", "how": "r²SCAN's value, plus the change from r²SCAN to HSE06 in self-consistent single points, in 80 sites at 520 eV with 2×2×2 k-points.", "known_error": "It missed 18 measured barriers of vacancies in simple salts and oxides by 0.12 eV on average (at worst 0.38 too low).", "barrier_eV": 2.97}, {"method": "RPA+ on r²SCAN's orbitals", "program": "dft", "how": "r²SCAN's value, plus the change from r²SCAN to exact exchange with random-phase correlation and a local short-range correction, evaluated once on r²SCAN's orbitals. That is for the whole cell of 80 sites at 500 eV, without the cores' correlation, at the one k-point (½, ½, 0).", "known_error": "It missed 18 measured barriers of vacancies in simple salts and oxides by 0.09 eV on average (at worst 0.33 too low). Another k-point moved its change by up to 0.24 eV in a test with a small gap, and by 0.03 or less in four others.", "barrier_eV": 3.12, "each_run_with_its_scf": ["14.9 minutes on 32 vCPUs, with 18 GiB", "13.1 minutes on 32 vCPUs, with 18 GiB"]}, {"method": "RPA+ on HSE06's orbitals", "program": "dft", "how": "HSE06's value, plus the change from HSE06 to exact exchange with random-phase correlation and a local short-range correction, evaluated once on HSE06's orbitals. That is for the whole cell of 80 sites at 500 eV, without the cores' correlation, at the one k-point (½, ½, 0).", "known_error": "It missed 18 measured barriers of vacancies in simple salts and oxides by 0.09 eV on average (at worst 0.34 too low). Other k-points moved its change by up to 0.05 eV in five hops in Si and Ge.", "barrier_eV": 3.13, "each_run_with_its_scf": ["20.1 minutes on 32 vCPUs, with 21 GiB", "19.1 minutes on 32 vCPUs, with 21 GiB"]}, {"method": "CCSD(T) embedded in RPA+", "program": "dft", "how": "The value in RPA+ on HSE06's orbitals, plus the change when coupled cluster with singles, doubles and perturbative triples replaces it for 64 electrons on and around 1 Y and 7 O, in the same cell and at the same k-point. It keeps about 8 to 11 virtual natural orbitals for each occupied one, with an MP2 correction for more. The rest of the crystal stays in RPA+.", "known_error": "It missed 18 measured barriers of vacancies in simple salts and oxides by 0.09 eV on average (at worst 0.34 too low). A larger region or more virtual orbitals moved it by up to 0.03 eV in five simple closed-shell hops.", "barrier_eV": 3.16, "each_run_with_its_scf_and_rpa": ["57.2 minutes on 32 vCPUs, with 40 GiB", "64.1 minutes on 32 vCPUs, with 40 GiB"]}], "warnings_in_those_runs": {"correlation_precision": "With these settings, the correlated method runs partly below double precision."}, "structures": {"about": "r²SCAN's places in the smaller cell, in Å, of the atoms near the change, at the minimum and then at the saddle, where like atoms are paired by nearness. A star marks CCSD(T)'s region.", "unit_cell_ang": [[-5.305, 5.305, 5.305], [5.305, -5.305, 5.305], [5.305, 5.305, -5.305]], "supercell_ang": [[0.0, 10.609, 0.0], [10.609, 0.0, 0.0], [0.0, 0.0, -10.609]], "atoms": ["Y* 0.00 0.00 0.00 → 1.13 0.00 1.87", "O* 1.35 -1.56 0.57 → 1.62 -1.68 0.86", "O* 1.08 1.67 1.03 → 1.25 1.99 1.21", "O* 0.90 -1.29 3.81 → 0.95 -1.22 3.67", "O* 1.12 0.99 -1.69 → 1.25 1.10 -1.72", "O* -1.23 -1.06 -1.63 → -1.29 -1.16 -1.76", "O* -1.73 1.35 0.80 → -1.84 1.55 0.96", "O* -1.37 -1.52 1.26 → -1.24 -1.54 1.41", "O -1.20 1.02 3.67 → -0.96 1.00 3.56", "Y 0.32 -2.64 2.25 → 0.27 -2.92 2.26", "Y -0.38 2.61 2.26 → -0.49 2.81 2.22"]}, "run_times": ["r²SCAN relaxation of the crystal, in the DFT code (40 atoms): 29 s on 16 vCPUs (AMD EPYC).", "r²SCAN relaxation, in the DFT code, 4 runs (79 to 319 atoms): 17 to 96 s each on 16 vCPUs (AMD EPYC).", "r²SCAN elastic band, in the DFT code, 2 runs (79 to 319 atoms): 46 to 340 s each on 32 vCPUs (AMD EPYC).", "r²SCAN single point, in the DFT code, 4 runs (79 to 319 atoms): 22 to 144 s each on 16 vCPUs (AMD EPYC).", "HSE06 single point, in the DFT code, 2 runs (79 atoms): 108 to 131 s each on 16 vCPUs (AMD EPYC).", "RPA+ single point on r²SCAN's orbitals, in the DFT code, 2 runs (79 atoms): 788 to 894 s each on 32 vCPUs (AMD EPYC).", "RPA+ single point on HSE06's orbitals, in the DFT code, 2 runs (79 atoms): 1,147 to 1,208 s each on 32 vCPUs (AMD EPYC).", "CCSD(T) within RPA+ single point on HSE06's orbitals, in the DFT code, 2 runs (79 atoms): 3,434 to 3,850 s each on 32 vCPUs (AMD EPYC)."]}